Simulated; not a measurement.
{"material": "C2/c ZnSiO₃(110) on F-43m BP(110)", "family": "junctions of semiconductors and insulators", "design": {"substrate": "BP", "film": "ZnSiO3", "fit": 1}, "method": "One abrupt interface between two stoichiometric slabs in vacuum, at 0 K, with the film strained to the substrate. Indices are on the axes of each space group's standard setting. Each crystal was relaxed beforehand in r²SCAN+rVV10 in VASP. The learned potential PET-MAD ranked its faces and endings, and with D3 chose the arrangement, and but for magnetic metals and some other magnets set the film's thinning and inner displacements and each slab's far face, which DFT holds as they are. r²SCAN+rVV10 in our DFT code (PAW, 480 eV, dipole correction) relaxed up to 6 Å on each side of the interface, and the same atoms of each slab alone, for up to three pairs of endings. The values are those of the pair with the highest work of separation less the cost of its two cuts, which is the potential's less what the bare slabs gain in DFT. Band edges are those of the unstrained bulk crystals in HSE06, plus any spin–orbit shift from r²SCAN in VASP, lined up by the atoms' potentials in each slab's middle, and followed to the interface along any field there.", "check_against_measurements": {"summary": "The valence offsets were compared with published measurements on 103 pairs, whatever face was measured, and the conduction offsets on 40, many of them derived from measured gaps. They were 0.91 and 0.93 eV off (root mean square). Half of the valence offsets were within 0.38 eV, but 19 missed by over 1 eV, and the worst by 3.9 eV. Sorted afterwards, those with a face that is said to be made neutral by a partly filled plane, or with a warning of a field, did no better than predicting no change, and those with a gap of over 6 eV were about 1.2 eV off. The work and the dipole are unchecked. About a fifth of the library was added after this comparison: most of its magnets, ordered alloys and semimetals, every crystal of over 24 atoms, and those with Pr, Nd or a noble gas.", "properties": {"valence offset": {"bar": "missed, with a mean error in a change of 0.92 eV, against a bar of 0.35 and 1.76 for predicting no change", "least_change_taken_as_resolved": "0.95 eV"}, "conduction offset": {"bar": "missed, with a mean error in a change of 0.70 eV, against a bar of 0.35 and 1.42 for predicting no change", "least_change_taken_as_resolved": "0.95 eV"}}}, "known_limit": "Our DFT code often warns that a k-mesh, which is shifted off Γ, lacks the crystal's symmetry. For 107 bulk crystals with that warning, the HSE06 gaps were within 0.1 eV of VASP's. Its effect on the slabs is untested.", "warnings": ["Nothing tests how far the two crystals would react in time, or whether this interface could be grown. Other faces, endings or oxygen contents can give very different values."], "caution": "Some of these results are doubtful; see the notes after them.", "substrate": {"formula": "BP", "space_group": "F-43m", "lattice_lengths_A": [4.527, 4.527, 4.527], "face": "(110)", "cells_in_the_ending": 1, "outer_planes_before_relaxing": "BP, BP at 1.6 Å", "on_the_relaxed_bare_face": "each element's outermost atom lies at a depth of 0.0 Å for P and 0.5 Å for B", "hse06_gap_eV": 1.95, "r2scan_rvv10_gap_without_spin_orbit_coupling_eV": 1.38, "spin_orbit_coupling_included": false, "bare_ionisation_energy_eV": 6.09, "bare_electron_affinity_eV": 4.14}, "film": {"formula": "ZnSiO3", "space_group": "C2/c", "lattice_lengths_A": [9.714, 9.108, 5.284], "face": "(110)", "cells_in_the_ending": 1, "outer_planes_before_relaxing": "O, ZnO at 0.5 Å, ZnSiO at 1.2 Å, O at 1.9 Å", "on_the_relaxed_bare_face": "each element's outermost atom lies at a depth of 0.0 Å for O, 0.7 Å for Zn and 1.0 Å for Si", "note": "The lattice lengths are the unstrained crystal's, and the bare levels the strained film's.", "hse06_gap_eV": 5.55, "r2scan_rvv10_gap_without_spin_orbit_coupling_eV": 4.15, "spin_orbit_coupling_included": true, "bare_ionisation_energy_eV": 9.2, "bare_electron_affinity_eV": 3.65}, "fit": "2 cells of ZnSiO₃(110) on 5 of BP(110), with [001] along [1-1-2], in 72.5 Å² and 260 atoms; the film is strained by +4.9% and +1.7% in the plane and −2.3% along its normal", "values": {"valence_offset_eV": -2.32, "conduction_offset_eV": 1.28, "work_of_separation_J_per_m2": 1.26, "shortest_distance_across_A": 1.46, "interface_dipole_eV": 0.79, "alignment": "straddling (type I), with the lower conduction edge in BP and the higher valence edge in BP"}, "standard_errors": {}, "definitions": {"valence_offset_eV": "The film's valence edge less the substrate's.", "conduction_offset_eV": "The film's conduction edge less the substrate's.", "work_of_separation_J_per_m2": "The energy to part the interface into two relaxed slabs, with the film still strained.", "shortest_distance_across_A": "The shortest distance between an atom of the substrate and one of the film.", "interface_dipole_eV": "How far joining raises the film's levels against the substrate's, from where a common vacuum level puts them."}, "search": ["the learned potential PET-MAD, with D3's dispersion, relaxed 32 placings, and has a work of separation of 1.36 J/m² for this one", "BP ends, before relaxing and in one cell of its face, in BP, BP at 1.6 Å", "ZnSiO₃ ends, before relaxing and in one cell of its face, in O, ZnO at 0.5 Å, ZnSiO at 1.2 Å, O at 1.9 Å"], "other_endings": [], "bonding": "shortest distance across 1.46 Å (O–B, the film's atom first); contacts within 1.17 times their covalent radii and 0.7 Å of both atoms' shortest: O–B 2.8 per nm² at 1.46–1.50 Å, O–P 1.4 per nm² at 1.63 Å, Zn–B 2.8 per nm² at 2.17–2.18 Å, Zn–P 2.8 per nm² at 2.31–2.45 Å", "structure": {"cell_A": [[3.201, 4.527, 0.0], [-9.603, 9.054, 0.0], [0.0, 0.0, 53.76]], "symbols": "B P B P B P B P B P B P B P B P B P B P B P B P B P B P B P B P B P B P B P B P B P B P B P B P B P B P B P B P B P B P B P B P B P B P B P B P B P B P B P B P B P B P B P B P B P B P B P B P B P B P B P B P B P B P B P B P B P B P B P B P B P B P B P B P B P B P B P B P B P B P O Zn O O Si Zn O O O Si Si O O O Zn Si O O Zn O O Zn O O Si Zn O O O Si Si O O O Zn Si O O Zn O O Zn O O Si Zn O O O Si Si O O O Zn Si O O Zn O O Zn O O Si Zn O O O Si Si O O O Zn Si O O Zn O O Zn O O Si Zn O O O Si Si O O O Zn Si O O Zn O O Zn O O Si Zn O O O Si Si O O O Zn Si O O Zn O", "substrate_atoms": 140, "positions_from_the_learned_potential_A": [[-4.8, 11.08, 6.99], [-6.4, 10.14, 6.52], [-6.4, 9.06, 8.24], [-8.0, 7.95, 8.26], [-4.8, 11.32, 9.88], [-6.4, 10.18, 9.86], [-6.4, 9.05, 11.47], [-8.0, 7.92, 11.47], [-4.8, 11.32, 13.07], [-6.4, 10.19, 13.07], [-6.4, 9.05, 14.67], [-8.0, 7.92, 14.67], [-4.8, 11.32, 16.27], [-6.4, 10.19, 16.27], [-6.4, 9.05, 17.87], [-8.0, 7.92, 17.87], [-4.8, 11.32, 19.47], [-6.4, 10.19, 19.47], [-6.4, 9.05, 21.07], [-8.0, 7.92, 21.07], [-4.8, 11.33, 22.68], [-6.4, 10.19, 22.68], [-6.39, 9.07, 24.29], [-7.99, 7.93, 24.28], [-4.78, 11.36, 25.9], [-6.38, 10.23, 25.89], [-6.33, 9.13, 27.52], [-7.95, 7.98, 27.55], [-1.6, 6.56, 6.99], [-3.2, 5.61, 6.52], [-3.2, 4.53, 8.24], [-1.6, 7.95, 8.26], [-1.6, 6.79, 9.88], [-3.2, 5.66, 9.86], [-3.2, 4.53, 11.47], [-1.6, 7.92, 11.47], [-1.6, 6.79, 13.07], [-3.2, 5.66, 13.07], [-3.2, 4.53, 14.67], [-1.6, 7.92, 14.67], [-1.6, 6.79, 16.27], [-3.2, 5.66, 16.27], [-3.2, 4.53, 17.87], [-1.6, 7.92, 17.87], [-1.6, 6.79, 19.47], [-3.2, 5.66, 19.47], [-3.2, 4.53, 21.07], [-1.6, 7.92, 21.07], [-1.61, 6.78, 22.66], [-3.21, 5.65, 22.68], [-3.22, 4.49, 24.29], [-1.62, 7.88, 24.27], [-1.64, 6.72, 25.84], [-3.24, 5.6, 25.91], [-3.3, 4.4, 27.54], [-1.67, 7.81, 27.4], [-4.8, 6.56, 6.99], [-3.2, 10.14, 6.52], [-3.2, 9.06, 8.24], [-4.8, 7.95, 8.26], [-4.8, 6.79, 9.88], [-3.2, 10.18, 9.86], [-3.2, 9.05, 11.47], [-4.8, 7.92, 11.47], [-4.8, 6.79, 13.07], [-3.2, 10.19, 13.07], [-3.2, 9.05, 14.67], [-4.8, 7.92, 14.67], [-4.8, 6.79, 16.27], [-3.2, 10.19, 16.27], [-3.2, 9.05, 17.87], [-4.8, 7.92, 17.87], [-4.8, 6.79, 19.47], [-3.2, 10.19, 19.47], [-3.2, 9.05, 21.07], [-4.8, 7.92, 21.07], [-4.81, 6.78, 22.66], [-3.21, 10.18, 22.68], [-3.21, 9.04, 24.28], [-4.81, 7.9, 24.25], [-4.82, 6.74, 25.81], [-3.22, 10.16, 25.9], [-3.21, 8.93, 27.4], [-4.83, 7.89, 27.35], [-8.0, 11.08, 6.99], [0.0, 1.09, 6.52], [0.0, 0.0, 8.24], [1.6, 3.43, 8.26], [-8.0, 11.32, 9.88], [0.0, 1.13, 9.86], [0.0, 0.0, 11.47], [1.6, 3.4, 11.47], [1.6, 2.26, 13.07], [-0.0, 1.13, 13.07], [0.0, 0.0, 14.67], [1.6, 3.4, 14.67], [1.6, 2.26, 16.27], [-0.0, 1.13, 16.27], [0.0, 0.0, 17.87], [1.6, 3.4, 17.87], [1.6, 2.26, 19.47], [-0.0, 1.13, 19.47], [0.0, 0.0, 21.07], [1.6, 3.4, 21.07], [-8.0, 11.32, 22.66], [0.0, 1.14, 22.66], [-9.59, 9.06, 24.26], [1.6, 3.41, 24.25], [-7.98, 11.34, 25.83], [0.0, 1.19, 25.86], [-6.33, 13.41, 27.19], [1.58, 3.49, 27.37], [-1.6, 2.03, 6.99], [0.0, 5.61, 6.52], [0.0, 4.53, 8.24], [-1.6, 3.43, 8.26], [-1.6, 2.26, 9.88], [0.0, 5.66, 9.86], [-0.0, 4.53, 11.47], [-1.6, 3.4, 11.47], [-1.6, 2.26, 13.07], [0.0, 5.66, 13.07], [-0.0, 4.53, 14.67], [-1.6, 3.4, 14.67], [-1.6, 2.26, 16.27], [0.0, 5.66, 16.27], [-0.0, 4.53, 17.87], [-1.6, 3.4, 17.87], [-1.6, 2.26, 19.47], [0.0, 5.66, 19.47], [-0.0, 4.53, 21.07], [-1.6, 3.4, 21.07], [-1.6, 2.27, 22.67], [-0.0, 5.67, 22.67], [0.01, 4.55, 24.28], [-1.6, 3.41, 24.26], [-1.6, 2.3, 25.86], [0.02, 5.69, 25.9], [0.02, 4.6, 27.49], [-1.54, 3.44, 27.44], [-5.7, 7.18, 47.24], [2.43, 4.57, 46.55], [-8.01, 8.8, 46.68], [-3.38, 8.56, 45.91], [-6.77, 7.81, 46.24], [-7.86, 10.48, 45.79], [-4.25, 11.09, 45.36], [-7.31, 12.23, 45.16], [-5.92, 8.9, 45.25], [-4.38, 9.48, 45.03], [-6.85, 12.32, 43.6], [-8.63, 8.62, 43.55], [-3.99, 9.36, 43.46], [-6.8, 10.71, 43.22], [-6.67, 6.48, 42.63], [-7.61, 9.45, 42.54], [1.77, 4.01, 42.53], [-6.54, 8.33, 42.07], [-4.46, 8.26, 41.82], [-8.52, 10.16, 41.4], [-3.98, 10.06, 40.93], [1.57, 2.9, 40.5], [-5.96, 11.88, 40.26], [-4.65, 7.17, 39.88], [-4.88, 10.77, 39.77], [-9.03, 9.24, 39.7], [-5.66, 9.51, 39.05], [1.07, 1.86, 38.8], [-7.04, 7.09, 38.8], [-5.59, 7.88, 38.74], [-7.94, 10.82, 37.3], [-6.49, 11.61, 37.24], [-5.0, 7.79, 37.24], [-7.87, 9.2, 37.0], [-4.5, 9.47, 36.34], [-5.45, 12.46, 36.28], [0.72, 2.48, 36.16], [-4.37, 11.35, 35.79], [-5.5, 6.75, 35.55], [-6.35, 13.17, 35.12], [-5.01, 8.55, 34.65], [0.54, 1.39, 34.22], [-7.04, 10.28, 33.9], [-5.68, 5.63, 33.47], [-5.89, 9.21, 33.43], [-6.84, 12.16, 33.44], [-6.6, 7.95, 32.64], [-0.0, 0.16, 32.44], [-4.91, 10.17, 32.51], [-6.63, 6.33, 32.34], [-9.29, 9.11, 30.86], [-7.83, 9.83, 30.62], [-6.26, 6.09, 30.76], [-6.16, 12.0, 30.48], [-5.06, 6.55, 29.2], [-6.97, 10.84, 29.7], [-0.67, 0.82, 29.83], [-6.0, 9.88, 28.78], [-3.85, 9.48, 29.38], [1.55, 2.53, 28.68], [0.7, 4.92, 47.24], [-3.97, 6.83, 46.55], [-1.61, 6.54, 46.68], [-0.18, 1.77, 45.91], [-0.37, 5.55, 46.24], [-1.45, 8.21, 45.79], [-1.05, 4.3, 45.36], [-4.11, 5.44, 45.16], [0.48, 6.64, 45.25], [-1.18, 2.69, 45.03], [-3.64, 5.53, 43.6], [-2.23, 6.36, 43.55], [-0.79, 2.57, 43.46], [-3.6, 3.92, 43.22], [-0.27, 4.21, 42.63], [-1.2, 7.18, 42.54], [-4.63, 6.27, 42.53], [-0.14, 6.07, 42.07], [-1.26, 1.47, 41.82], [-2.12, 7.89, 41.4], [-0.78, 3.27, 40.93], [-4.83, 5.17, 40.5], [-2.76, 5.09, 40.26], [1.76, 4.91, 39.88], [-1.68, 3.98, 39.77], [-2.63, 6.97, 39.7], [-2.46, 2.72, 39.05], [-2.13, 8.65, 38.8], [-0.64, 4.83, 38.8], [0.81, 5.62, 38.74], [-1.54, 8.56, 37.3], [-3.29, 4.82, 37.24], [1.41, 5.53, 37.24], [-1.47, 6.93, 37.0], [-1.3, 2.68, 36.34], [-2.25, 5.67, 36.28], [-2.48, 9.27, 36.16], [-1.17, 4.55, 35.79], [0.91, 4.48, 35.55], [-3.15, 6.38, 35.12], [-1.81, 1.76, 34.65], [-2.66, 8.18, 34.22], [-0.62, 8.07, 33.99], [0.74, 3.37, 33.54], [0.5, 7.0, 33.5], [-3.67, 5.42, 33.46], [-0.24, 5.75, 32.73], [-3.29, 7.2, 32.71], [-1.68, 3.41, 32.63], [-0.23, 4.13, 32.44], [-2.81, 7.13, 31.2], [-1.52, 8.12, 30.97], [0.19, 3.97, 30.88], [-2.72, 5.45, 31.08], [0.49, 5.44, 29.43], [-3.36, 4.16, 30.27], [-3.93, 7.73, 30.23], [-2.53, 2.82, 30.11], [-0.62, 2.77, 29.59], [-3.55, 5.02, 28.85]], "relaxed_positions_A": [[-4.8, 11.08, 6.99], [-6.4, 10.14, 6.52], [-6.4, 9.06, 8.24], [-8.0, 7.95, 8.26], [-4.8, 11.32, 9.88], [-6.4, 10.18, 9.86], [-6.4, 9.05, 11.47], [-8.0, 7.92, 11.47], [-4.8, 11.32, 13.07], [-6.4, 10.19, 13.07], [-6.4, 9.05, 14.67], [-8.0, 7.92, 14.67], [-4.8, 11.32, 16.27], [-6.4, 10.19, 16.27], [-6.4, 9.05, 17.87], [-8.0, 7.92, 17.87], [-4.8, 11.32, 19.47], [-6.4, 10.19, 19.47], [-6.4, 9.05, 21.07], [-8.0, 7.92, 21.07], [-4.79, 11.33, 22.69], [-6.39, 10.19, 22.68], [-6.39, 9.07, 24.3], [-7.98, 7.94, 24.3], [-4.79, 11.37, 25.93], [-6.38, 10.23, 25.91], [-6.33, 9.13, 27.54], [-7.94, 7.96, 27.62], [-1.6, 6.56, 6.99], [-3.2, 5.61, 6.52], [-3.2, 4.53, 8.24], [-1.6, 7.95, 8.26], [-1.6, 6.79, 9.88], [-3.2, 5.66, 9.86], [-3.2, 4.53, 11.47], [-1.6, 7.92, 11.47], [-1.6, 6.79, 13.07], [-3.2, 5.66, 13.07], [-3.2, 4.53, 14.67], [-1.6, 7.92, 14.67], [-1.6, 6.79, 16.27], [-3.2, 5.66, 16.27], [-3.2, 4.53, 17.87], [-1.6, 7.92, 17.87], [-1.6, 6.79, 19.47], [-3.2, 5.66, 19.47], [-3.2, 4.53, 21.07], [-1.6, 7.92, 21.07], [-1.61, 6.78, 22.67], [-3.21, 5.64, 22.68], [-3.22, 4.48, 24.29], [-1.62, 7.89, 24.27], [-1.63, 6.7, 25.85], [-3.23, 5.58, 25.89], [-3.27, 4.39, 27.58], [-1.67, 7.84, 27.36], [-4.8, 6.56, 6.99], [-3.2, 10.14, 6.52], [-3.2, 9.06, 8.24], [-4.8, 7.95, 8.26], [-4.8, 6.79, 9.88], [-3.2, 10.18, 9.86], [-3.2, 9.05, 11.47], [-4.8, 7.92, 11.47], [-4.8, 6.79, 13.07], [-3.2, 10.19, 13.07], [-3.2, 9.05, 14.67], [-4.8, 7.92, 14.67], [-4.8, 6.79, 16.27], [-3.2, 10.19, 16.27], [-3.2, 9.05, 17.87], [-4.8, 7.92, 17.87], [-4.8, 6.79, 19.47], [-3.2, 10.19, 19.47], [-3.2, 9.05, 21.07], [-4.8, 7.92, 21.07], [-4.81, 6.78, 22.66], [-3.2, 10.18, 22.68], [-3.22, 9.04, 24.29], [-4.81, 7.9, 24.26], [-4.82, 6.73, 25.82], [-3.22, 10.17, 25.91], [-3.22, 8.94, 27.42], [-4.84, 7.88, 27.35], [-8.0, 11.08, 6.99], [0.0, 1.09, 6.52], [0.0, 0.0, 8.24], [1.6, 3.43, 8.26], [-8.0, 11.32, 9.88], [0.0, 1.13, 9.86], [0.0, 0.0, 11.47], [1.6, 3.4, 11.47], [1.6, 2.26, 13.07], [0.0, 1.13, 13.07], [0.0, 0.0, 14.67], [1.6, 3.4, 14.67], [1.6, 2.26, 16.27], [0.0, 1.13, 16.27], [0.0, 0.0, 17.87], [1.6, 3.4, 17.87], [1.6, 2.26, 19.47], [0.0, 1.13, 19.47], [0.0, 0.0, 21.07], [1.6, 3.4, 21.07], [-7.99, 11.32, 22.67], [0.01, 1.14, 22.67], [-9.59, 9.06, 24.27], [1.61, 3.41, 24.26], [-7.98, 11.34, 25.84], [0.01, 1.19, 25.87], [-6.33, 13.4, 27.21], [1.59, 3.47, 27.39], [-1.6, 2.03, 6.99], [0.0, 5.61, 6.52], [0.0, 4.53, 8.24], [-1.6, 3.43, 8.26], [-1.6, 2.26, 9.88], [0.0, 5.66, 9.86], [0.0, 4.53, 11.47], [-1.6, 3.4, 11.47], [-1.6, 2.26, 13.07], [0.0, 5.66, 13.07], [0.0, 4.53, 14.67], [-1.6, 3.4, 14.67], [-1.6, 2.26, 16.27], [0.0, 5.66, 16.27], [0.0, 4.53, 17.87], [-1.6, 3.4, 17.87], [-1.6, 2.26, 19.47], [0.0, 5.66, 19.47], [0.0, 4.53, 21.07], [-1.6, 3.4, 21.07], [-1.6, 2.27, 22.67], [0.0, 5.67, 22.67], [0.01, 4.55, 24.28], [-1.59, 3.4, 24.26], [-1.59, 2.3, 25.86], [0.03, 5.68, 25.89], [0.03, 4.6, 27.5], [-1.53, 3.42, 27.46], [-5.72, 7.2, 47.25], [2.42, 4.59, 46.56], [-8.02, 8.82, 46.69], [-3.39, 8.58, 45.92], [-6.78, 7.84, 46.25], [-7.87, 10.5, 45.8], [-4.27, 11.11, 45.37], [-7.32, 12.25, 45.17], [-5.93, 8.93, 45.26], [-4.4, 9.51, 45.05], [-6.86, 12.34, 43.61], [-8.64, 8.65, 43.56], [-4.0, 9.39, 43.47], [-6.81, 10.74, 43.23], [-6.68, 6.5, 42.64], [-7.62, 9.47, 42.55], [1.76, 4.03, 42.54], [-6.55, 8.35, 42.08], [-4.48, 8.28, 41.83], [-8.53, 10.18, 41.41], [-3.99, 10.08, 40.94], [1.56, 2.93, 40.51], [-5.97, 11.91, 40.27], [-4.66, 7.2, 39.89], [-4.89, 10.79, 39.78], [-9.04, 9.26, 39.71], [-5.68, 9.53, 39.06], [1.06, 1.88, 38.81], [-7.05, 7.11, 38.81], [-5.6, 7.9, 38.75], [-7.95, 10.85, 37.31], [-6.51, 11.63, 37.25], [-5.01, 7.81, 37.25], [-7.88, 9.22, 37.01], [-4.51, 9.49, 36.35], [-5.46, 12.48, 36.29], [0.7, 2.5, 36.18], [-4.38, 11.37, 35.8], [-5.51, 6.77, 35.56], [-6.37, 13.2, 35.13], [-5.02, 8.57, 34.66], [0.53, 1.42, 34.23], [-7.05, 10.3, 33.91], [-5.69, 5.65, 33.49], [-5.91, 9.23, 33.44], [-6.85, 12.18, 33.46], [-6.63, 7.97, 32.66], [-0.02, 0.18, 32.44], [-4.92, 10.17, 32.52], [-6.64, 6.35, 32.36], [-9.31, 9.1, 30.87], [-7.84, 9.82, 30.63], [-6.27, 6.11, 30.78], [-6.19, 11.99, 30.52], [-5.08, 6.57, 29.24], [-6.98, 10.82, 29.72], [-0.68, 0.8, 29.82], [-5.99, 9.89, 28.8], [-3.91, 9.53, 29.4], [1.53, 2.49, 28.68], [0.69, 4.94, 47.25], [-3.98, 6.86, 46.56], [-1.62, 6.56, 46.69], [-0.19, 1.79, 45.92], [-0.38, 5.57, 46.25], [-1.47, 8.24, 45.8], [-1.07, 4.32, 45.37], [-4.12, 5.46, 45.17], [0.47, 6.66, 45.26], [-1.2, 2.72, 45.05], [-3.66, 5.55, 43.61], [-2.24, 6.38, 43.56], [-0.8, 2.6, 43.47], [-3.61, 3.95, 43.23], [-0.28, 4.24, 42.64], [-1.22, 7.21, 42.55], [-4.65, 6.3, 42.54], [-0.15, 6.09, 42.08], [-1.27, 1.49, 41.83], [-2.13, 7.92, 41.41], [-0.79, 3.29, 40.94], [-4.84, 5.19, 40.51], [-2.77, 5.12, 40.27], [1.74, 4.93, 39.89], [-1.69, 4.0, 39.78], [-2.64, 7.0, 39.71], [-2.47, 2.74, 39.06], [-2.14, 8.67, 38.81], [-0.65, 4.85, 38.81], [0.8, 5.64, 38.75], [-1.55, 8.58, 37.31], [-3.3, 4.84, 37.25], [1.39, 5.55, 37.25], [-1.48, 6.96, 37.01], [-1.31, 2.7, 36.35], [-2.26, 5.69, 36.29], [-2.5, 9.29, 36.18], [-1.18, 4.58, 35.8], [0.89, 4.51, 35.56], [-3.16, 6.41, 35.13], [-1.82, 1.78, 34.66], [-2.67, 8.21, 34.23], [-0.63, 8.1, 34.0], [0.73, 3.39, 33.56], [0.49, 7.03, 33.51], [-3.68, 5.45, 33.47], [-0.24, 5.78, 32.73], [-3.3, 7.23, 32.72], [-1.69, 3.44, 32.64], [-0.23, 4.15, 32.45], [-2.8, 7.17, 31.21], [-1.52, 8.17, 30.99], [0.19, 3.98, 30.89], [-2.69, 5.48, 31.09], [0.47, 5.46, 29.45], [-3.34, 4.19, 30.3], [-3.92, 7.75, 30.22], [-2.53, 2.83, 30.14], [-0.63, 2.75, 29.63], [-3.53, 5.04, 28.86]], "largest_force_eV_per_A": 0.066}, "notes_on_the_results": {"warnings": ["The joined cell has next to no gap in r²SCAN, so the offsets depend on how the states there are filled.", "The joined cell has rearranged, moving an atom of Zn in ZnSiO₃ by 1.7 Å, and another search could end elsewhere."]}, "run_times": ["structure search with the learned potential PET-MAD and D3 (260 atoms): 979 s on 16 vCPUs (AMD EPYC).", "r²SCAN+rVV10 potentials and edges of a bulk crystal in our DFT code, 2 runs (2 to 20 atoms): 6 to 7 s each on 16 vCPUs (AMD EPYC, Intel Xeon).", "HSE06 band edges of a bulk crystal in our DFT code, 2 runs (2 to 20 atoms): 7 to 13 s each on 16 vCPUs (AMD EPYC, Intel Xeon).", "r²SCAN+rVV10 relaxation of a slab in our DFT code, 3 runs (120 to 260 atoms): 101 to 813 s each on 16 vCPUs (AMD EPYC, Intel Xeon).", "r²SCAN+rVV10 single point of a slab in our DFT code, 3 runs (120 to 260 atoms): 40 to 442 s each on 16 vCPUs (AMD EPYC, Intel Xeon)."]}